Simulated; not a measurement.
{"formula": "La5AuGe3", "space_group": "P-62m", "property": "Bader charges", "method": {"name": "r²SCAN, with Bader's analysis of the density", "program": "our DFT code", "known_error": "In our tests on over 100 crystals, our DFT code's and VASP's mean charges of an element differed by 0.01 e in the median, and by about 0.3 e at most, in perchlorates, where our DFT code's match a calculation with all the electrons."}, "notes": ["Sites are numbered by element in the order of the structure's list, and are given only where an element's atoms differ by 0.05 e or more.", "A Bader charge is not an oxidation state: in a salt it's usually smaller, and in an alloy it also counts how the atoms share the space.", "Our own script averages the atoms' charges, and gives any maximum of the density on a bond between two like atoms of a non-metal or metalloid to those atoms.", "Electrons between the atoms, as in an electride, count as an atom's unless the density has a maximum there.", "The values leave out spin–orbit coupling.", "The remaining notes are on the crystal's structure and ground state.", "r²SCAN can give a metal moments that are too large, or that the real one lacks, and can choose the wrong order."], "structure": {"cell": {"a": 9.293, "c": 6.85}, "sites": [["La", "3f", 0.2648, 0, 0], ["La", "3g", 0.7103, 0, 0.5], ["La", "4h", "1/3", "2/3", 0.2314], ["Au", "2e", 0, 0, 0.2804], ["Ge", "3f", 0.6144, 0, 0], ["Ge", "3g", 0.3733, 0, 0.5]], "relaxed_in": "r²SCAN", "starting_structure": "a guess, made by putting other elements into a known structure and scaling its cell"}, "values": {"mean_charges_e": {"La": 1.28, "Au": -1.03, "Ge": -1.8}, "charges_of_unlike_sites_e": {"La1": 1.43, "La2": 1.39, "La3": 1.1, "Ge1": -1.83, "Ge2": -1.77}, "mean_basin_volumes_Å3": {"La": 24.8, "Au": 27.9, "Ge": 34.7}}, "ground_state": {"method": "r²SCAN", "program": "our DFT code", "energy_above_hull_meV_per_atom": 119, "magnetic_order": "ferromagnetic"}, "notes_on_the_results": {"notes": ["The remaining notes are on the crystal's structure and ground state.", "The crystal's relaxation began in space group P6_3/mcm with 18 atoms in the primitive cell, and didn't keep that symmetry."]}, "run_times": {"this_property": ["Our DFT code, r²SCAN single point with Bader charges (36 atoms, 144 k-points, spin-polarised): 14 min on 16 vCPUs (Intel Xeon)."]}}